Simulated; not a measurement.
{"formula": "RaSnF4", "space_group": "P4/nmm", "property": "Bader charges", "method": {"name": "r²SCAN+rVV10, with Bader's analysis of the density", "program": "our DFT code", "known_error": "In our tests on over 100 crystals, our DFT code's and VASP's mean charges of an element differed by 0.01 e in the median, and by about 0.3 e at most, in perchlorates, where our DFT code's match a calculation with all the electrons."}, "notes": ["Sites are numbered by element in the order of the structure's list, and are given only where an element's atoms differ by 0.05 e or more.", "A Bader charge is not an oxidation state: in a salt it's usually smaller, and in an alloy it also counts how the atoms share the space.", "Our own script averages the atoms' charges, and gives any maximum of the density on a bond between two like atoms of a non-metal or metalloid to those atoms.", "The values leave out spin–orbit coupling.", "The remaining notes are on the crystal's structure and ground state.", "Nearly all the compounds of Ra from which the hull is built are copies of like elements' compounds, so a missing competing phase is likelier than usual.", "The gap of a halide in r²SCAN+rVV10 is typically 25 to 35% too narrow, by our tests."], "values": {"mean_charges_e": {"Ra": 1.77, "Sn": 1.56, "F": -0.83}, "charges_of_unlike_sites_e": {"F1": -0.86, "F2": -0.8, "F3": -0.83}, "mean_basin_volumes_Å3": {"Ra": 26.0, "Sn": 22.6, "F": 14.1}}, "structure": {"origin_choice": 2, "cell": {"a": 4.352, "c": 11.095}, "sites": [["Ra", "2c", 0.25, 0.25, 0.1425], ["Sn", "2c", 0.25, 0.25, 0.6157], ["F", "2a", 0.75, 0.25, 0], ["F", "2c", 0.25, 0.25, 0.803], ["F", "4f", 0.75, 0.25, 0.3264]], "relaxed_in": "r²SCAN+rVV10", "starting_structure": "a guess, made by putting other elements into another crystal's structure, with its cell estimated from like compounds, by learned potentials and a fit to DFT's volumes"}, "ground_state": {"method": "r²SCAN+rVV10", "program": "our DFT code", "energy_above_hull_meV_per_atom": 0, "magnetic_order": "none"}, "run_times": {"this_property": ["Our DFT code, r²SCAN+rVV10 single point with Bader charges (12 atoms, 196 k-points): 18 s on 4 vCPUs (AMD EPYC)."]}}